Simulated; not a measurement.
{"reaction": "Si(CH3)3(OCH3) + Si(O)(OSiH3)3 → Si(CH2)(CH3)2(OCH3) + Si(OH)(OSiH3)3", "site": "Si(O)(OSiH3)3 stands for a non-bridging oxygen, which is an Si–O radical. The surface is silica.", "what": "Abstraction. It breaks C–H, and makes O–H.", "about": "In area-selective deposition, unwanted growth often starts at a few sites or flaws of the surface that should stay bare. This is one first reaction at such a site, of a precursor, a fragment of one, an inhibitor, a co-reactant or a by-product. The second reactant is a small molecule that stands for one site of a surface, and its other groups only cap the bonds that would go on into the solid. It's free in the gas, so it lacks the solid's stiffness, crowding and neighbouring sites, and a cap that bends round and binds can set a value or a trend. Each molecule is taken as a monomer, though some dimerise, as many of Al's do. The entropies and rates are those of two free molecules, so they don't give a chance of sticking to a surface. The reaction was listed by rule, so the same pair may react faster in another way, and its molecules may never have been made. A complex may be held by a cap, and needn't be the lowest. Formulas show which atoms were joined at the start, and no multiple bonds.", "method": {"program": "PySCF 2.15.1, in Gaussian basis sets with density fitting. Elements beyond Kr have scalar-relativistic core potentials, and lighter ones no relativity.", "search": "The learned potential OrbMol-v2 searched each molecule's shapes, conformers and spins. It sought the path from random guesses with the bonds half made, and by drawing the free molecules together, and followed each saddle down on both sides. Isomers of one complex are taken to interconvert freely.", "structures": "The lowest few forms of each molecule and the lowest path's saddles were relaxed in ωB97X-D3(BJ), in def2-TZVP with def2-SVP on C and H. So were that path's intermediates, and the reactants' complex and the deepest one where the potential binds them by over 34 kJ/mol, in one whole spin. That functional also gave the harmonic vibrations (by finite differences), the dipoles, the Mayer bond orders and the Hirshfeld charges, whose free atoms are spherical, spin-restricted Hartree–Fock ones.", "energies": "Single points on those structures in def2-TZVPD, with no counterpoise correction. ωB97M-V is the main method, and each molecule has the spin that is lowest in it. Open shells are unrestricted, and so is a singlet saddle, pair's complex or molecule with a partly filled d shell, where ωB97X-D3(BJ) finds that lower. Those states were tested for stability only in that functional, from which the others start. The d⁰ molecules of Cr, Ru and Os were tested too, unless a doubt says otherwise, but are taken as open shells only where all four functionals prefer that by 8 kJ/mol or more, since exact exchange favours it. Other singlet molecules are restricted and untested. r²SCAN has no exact exchange, and usually puts barriers too low. Spin–orbit coupling is left out, but for the levels of free O, OH and halogen atoms, which are from separate first-order PBE0 runs in our DFT code.", "CCSD(T)": "On restricted Hartree–Fock orbitals with a frozen core, in def2-TZVPP, plus MP2's change on going to def2-QZVPP. It isn't extrapolated to a complete basis. Transition metals' outer s and p shells, and the d shells of Ga to Br and In to I, are correlated in these valence bases with no counterpoise correction, which overbinds their saddles and complexes (by up to 26 kJ/mol, or 39%, in a few tests in MP2).", "thermal_terms": "Ideal gases at 1 bar, of rigid rotors with unscaled harmonic vibrations, each in one conformer. The entropy of modes under about 100 cm⁻¹ is damped by Grimme's formula. All the methods share these terms.", "rates": "Transition-state theory from the free reactants over each saddle, with Eckart's tunnelling. That is in series with their meeting, as hard spheres 5 Å across, and with the products' parting, by detailed balance with such a meeting (or for a single product, with its falling apart at kT/h). They're forward rates, in the limit of high pressure, with any complex in a steady state. An error of 10 kJ/mol changes one eightfold at 300 °C. The shared entropies' error can be tenfold too, and isn't in the spread."}, "known_errors": ["Against measurements on small molecules, ωB97M-V missed three of our five marks. Its reaction enthalpies are off by 7 kJ/mol on average (8%) in 27 cases with no transition metal, which passed, and by 20 (24%) in 14 with one, which missed. Its 16 rates of abstraction are off threefold on average, which passed. Its 12 other rates are off twentyfold, and their changes between like cases by 106%, which missed. The worst are its only two of transition metals: Ti(NMe2)4 with NH3 is ten million times too slow, for no known reason, and Fe(CO)4 with H2, which changes spin, 20,000 times too fast. Its 20 activation energies are off by 7 kJ/mol (42%), which missed. In that order CCSD(T), which lacks that Ti case, is off by 6%, 16%, elevenfold, eightfold and 21%. Four more cases have no calculated rate. Nearly all the rates are of silanes and germanes, and none is of Mo, W, Ru, Rh or Ir, nor of an exchange between centres, a silylation, an addition to an oxo or a transfer of O.", "In 47 random cases with a rate, most of them small, a separate search from other random starts gave one over ten times higher in 1 (2%), by 300,000 times, and over ten times lower in 2.", "DFT refines only the potential's lowest saddle for a stage, unless that fails. ", "No site's model was checked against a measurement on a surface. So a small difference between two sites may be chance."], "molecules": {"Si(CH3)3(OCH3)": {"spin": "singlet", "reacting_bonds": ["C–H 1.10 Å, order 0.94"], "charges_e": ["C -0.24"], "dipole_D": 1.14, "symmetry_number": 1}, "Si(O)(OSiH3)3": {"spin": "doublet", "dipole_D": 1.33, "symmetry_number": 1}, "Si(CH2)(CH3)2(OCH3)": {"spin": "doublet", "dipole_D": 1.16, "symmetry_number": 1}, "Si(OH)(OSiH3)3": {"spin": "singlet", "reacting_bonds": ["O–H 0.96 Å, order 0.93"], "charges_e": ["O -0.31"], "dipole_D": 0.85, "symmetry_number": 1}}, "reaction_enthalpy_at_298_K_kJ_mol": {"ωB97M-V": -83.5, "PW6B95-D3(BJ)": -78.8, "PBE0-D3(BJ)": -83.0, "r²SCAN-D4": -85.4, "CCSD(T)": -93.6, "range": "14.8 kJ/mol, 17% of their mean size", "signs": "agree"}, "of_which_zero_point_kJ_mol": -4.7, "reaction_entropy_at_298_K_J_mol_K": 4.3, "ωB97M-V_reaction_free_energy_at_1_bar_kJ_mol": {"100 °C": -85.2, "200 °C": -86.1, "300 °C": -87.3, "400 °C": -88.5}, "paths": [{"whole_spin": "doublet", "tries": 224, "path": "The lowest found. A lower one may exist.", "stages": [{"saddle_between": "the reactants' complex and the products' complex, by descents in DFT", "imaginary_mode_cm-1": "428i", "enthalpy_over_the_free_reactants_at_298_K_kJ_mol": {"ωB97M-V": -25.3, "PW6B95-D3(BJ)": -35.8, "PBE0-D3(BJ)": -34.8, "r²SCAN-D4": -43.1, "range": "17.8 kJ/mol, 51% of their mean size", "signs": "agree"}, "of_which_zero_point_kJ_mol": -1.9, "entropy_at_298_K_J_mol_K": -232.2, "parting": ["C–H 1.16 Å, order 0.76"], "forming": ["O–H 1.46 Å, order 0.21"], "charge_on_the_first_reactants_atoms_e": 0.17, "spin_on_them": 0.28, "structure_Å": "C 0.00 0.00 0.00; H -0.30 -0.42 -0.97; H 0.89 0.64 -0.15; H 0.29 -0.83 0.66; O -1.06 0.72 0.61; Si -1.86 1.94 -0.17; C -2.71 1.30 -1.70; H -3.45 0.53 -1.44; H -2.00 0.85 -2.42; H -3.24 2.11 -2.22; C -0.67 3.31 -0.62; H -1.20 4.16 -1.06; H 0.08 2.97 -1.35; H -0.13 3.67 0.27; C -3.12 2.51 1.07; H -2.70 2.98 1.97; H -3.67 1.55 1.42; H -3.92 3.15 0.65; O -4.20 0.32 1.99; Si -3.05 -0.39 2.97; O -3.91 -1.04 4.18; Si -5.17 -0.53 5.09; H -5.07 -1.19 6.42; H -6.45 -0.92 4.45; H -5.13 0.94 5.26; O -2.25 -1.58 2.23; Si -2.42 -2.51 0.88; H -2.72 -1.67 -0.31; H -1.15 -3.24 0.67; H -3.53 -3.48 1.07; O -2.01 0.71 3.54; Si -0.42 1.12 3.53; H 0.42 0.05 2.95; H -0.02 1.33 4.94; H -0.23 2.40 2.80"}], "lowest_complexes_found": [{"what": "the products' complex", "enthalpy_over_the_free_reactants_at_298_K_kJ_mol": {"ωB97M-V": -126.3, "PW6B95-D3(BJ)": -123.7, "PBE0-D3(BJ)": -128.2, "r²SCAN-D4": -128.8, "range": "5.1 kJ/mol, 4% of their mean size", "signs": "agree"}, "entropy_at_298_K_J_mol_K": -204.2, "parting": ["C–H 3.81 Å, order 0.00"], "forming": ["O–H 0.98 Å, order 0.90"], "charge_on_the_first_reactants_atoms_e": 0.28, "spin_on_them": 0.97}, {"what": "the reactants' complex", "enthalpy_over_the_free_reactants_at_298_K_kJ_mol": {"ωB97M-V": -42.4, "PW6B95-D3(BJ)": -45.1, "PBE0-D3(BJ)": -39.3, "r²SCAN-D4": -47.3, "range": "8.0 kJ/mol, 18% of their mean size", "signs": "agree"}, "entropy_at_298_K_J_mol_K": -216.4, "parting": ["C–H 1.10 Å, order 0.91"], "forming": ["O–H 2.61 Å, order 0.00"], "charge_on_the_first_reactants_atoms_e": 0.14, "spin_on_them": 0.1}]}], "rates": {"°C": [100, 200, 300, 400], "log10_rate_constant_cm3_per_molecule_and_s": {"ωB97M-V": [-15.0, -15.5, -15.9, -16.0], "PW6B95-D3(BJ)": [-13.5, -14.4, -14.9, -15.2], "PBE0-D3(BJ)": [-13.7, -14.5, -15.0, -15.3], "r²SCAN-D4": [-12.5, -13.6, -14.2, -14.7], "range": [2.5, 1.9, 1.7, 1.3]}, "ωB97M-V_log10_chance_per_collision": [-5.4, -6.0, -6.4, -6.6], "ωB97M-V_limited_at_300_°C_by": "a saddle", "ωB97M-V_tunnelling_factor_at_the_highest_saddle": [1.0, 1.0, 1.0, 1.0]}, "doubts": ["Some of these results are doubtful; see the notes after them."], "notes_on_the_results": {"doubts": ["Its highest saddle lies below the free reactants in electronic energy, where transition-state theory overstates the rate. No barrier was sought on the way into the complex before it."]}, "run_times": ["search over shapes, conformers and spins, with the learned potential OrbMol-v2, 4 runs (17 to 18 atoms): 46 to 70 s each on 4 vCPUs (AMD EPYC, Intel Xeon).", "ωB97X-D3(BJ) relaxations and vibrations, and single points in four functionals, in PySCF, 2 runs (17 to 18 atoms): 464 to 656 s each on 8 vCPUs (AMD EPYC).", "ωB97X-D3(BJ) relaxations and vibrations, and single points in four functionals, in PySCF, 2 runs (17 to 18 atoms): 841 to 2,027 s each on 16 vCPUs (AMD EPYC, Intel Xeon).", "search for a reaction's path, with the learned potential OrbMol-v2, 2 runs (35 atoms): 706 to 741 s each on 16 vCPUs (Intel Xeon).", "ωB97X-D3(BJ) saddle search and vibrations, and single points in four functionals, in PySCF (35 atoms): 16,760 s on 32 vCPUs (Intel Xeon).", "ωB97X-D3(BJ) relaxation of a complex, its vibrations, and single points in four functionals, in PySCF, 2 runs (35 atoms): 7,523 to 9,623 s each on 32 vCPUs (AMD EPYC).", "CCSD(T) in a triple-zeta basis, and MP2 in that and a quadruple-zeta one, in PySCF (18 atoms): 2,697 s on 16 vCPUs (AMD EPYC).", "CCSD(T) in a triple-zeta basis, and MP2 in that and a quadruple-zeta one, in PySCF, 3 runs (17 to 18 atoms): 2,773 to 15,304 s each on 32 vCPUs (AMD EPYC, Intel Xeon)."]}